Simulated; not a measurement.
{"material": "amorphous Si₆₈Ta₃₂ oxide", "family": "silicate, aluminate and oxynitride glasses", "design": {"Al": 0, "Mg": 0, "Sr": 0, "La": 0, "Y": 0, "Sc": 0, "Ta": 32, "Ti": 0, "nitrogen": 0}, "nominal_atomic_percent": {"Si": 21.52, "Ta": 10.13, "O": 68.35}, "method": "One small cell of this glass, which a learned potential quenched from the melt. r²SCAN in the DFT code relaxed the atoms without spin, in a cell whose volume the potential had set, and HSE06 was run on the result. A gap lies between a cell's highest filled and lowest empty levels at Γ, so tail and defect states count. The formation energy is from the elements' crystals and O₂ and N₂ molecules, with no correction. The quench is many orders of magnitude faster than any real melt's, and the glass has no hydrogen or pores, so a deposited film may be denser or lighter. This composition may crystallise or unmix when it is really melted.", "check_against_measurements": "None of these values has been checked against measurements.", "atoms_in_the_cell": {"O": 54, "Si": 17, "Ta": 8}, "shows_crystalline_order": false, "formation_energy_ev_per_atom": -2.911, "r2scan_gap_ev": 4.301, "hse06_gap_ev": 5.431, "relaxation": {"converged": true, "steps": 6, "energy_change_ev": -0.21, "largest_force_left_ev_per_angstrom": 0.05}, "structure_from_the_learned_potential": {"cubic_cell_side_angstrom": 10.741, "positions_angstrom": {"O": [[8.294, 10.39, 8.047], [5.229, 9.802, 3.156], [6.315, 2.673, 7.495], [1.057, 0.537, 6.967], [2.68, 6.722, 5.021], [9.156, 6.983, 4.636], [10.265, 8.021, 0.144], [4.089, 7.367, 9.349], [0.199, 9.301, 8.616], [8.308, 5.36, 10.331], [4.399, 8.974, 0.757], [7.974, 7.309, 1.191], [3.964, 7.479, 2.89], [3.86, 1.306, 3.029], [0.847, 4.757, 0.324], [10.231, 6.142, 2.05], [1.664, 1.423, 1.371], [4.177, 4.961, 3.86], [5.49, 2.719, 4.435], [1.243, 1.227, 3.678], [3.515, 1.171, 7.266], [8.864, 2.095, 6.772], [7.178, 1.082, 3.088], [5.77, 8.919, 7.447], [1.005, 6.84, 8.929], [6.1, 0.648, 8.833], [1.771, 3.121, 8.463], [9.658, 8.664, 2.689], [7.383, 7.76, 9.375], [7.65, 4.773, 7.943], [0.258, 6.301, 6.32], [2.181, 8.76, 7.035], [8.651, 7.061, 7.183], [8.994, 2.658, 4.271], [0.436, 2.984, 5.891], [5.45, 0.242, 5.733], [5.171, 4.919, 8.625], [3.203, 3.29, 5.704], [8.454, 2.777, 9.445], [3.194, 5.115, 10.234], [5.517, 4.717, 6.099], [10.284, 4.589, 8.705], [2.005, 5.776, 2.586], [0.472, 3.647, 2.6], [2.02, 8.645, 10.501], [2.654, 9.803, 2.572], [3.771, 9.922, 9.068], [7.781, 9.014, 5.686], [9.224, 0.068, 4.28], [2.61, 5.422, 7.639], [9.099, 4.636, 5.841], [10.656, 9.128, 5.91], [5.81, 6.12, 0.085], [9.742, 1.499, 2.123]], "Si": [[6.153, 4.291, 7.529], [0.654, 8.212, 9.755], [7.341, 6.659, 10.583], [4.085, 8.994, 2.353], [9.396, 6.196, 6.02], [9.579, 3.106, 5.7], [4.56, 5.858, 9.79], [2.431, 0.671, 2.652], [4.567, 3.899, 5.034], [0.823, 9.709, 7.149], [3.217, 6.214, 3.549], [8.746, 1.324, 3.415], [9.552, 7.525, 1.535], [3.598, 8.718, 10.114], [0.71, 5.095, 1.899], [8.74, 4.397, 9.108], [0.513, 2.046, 2.404]], "Ta": [[7.619, 8.644, 7.641], [1.94, 6.857, 6.734], [9.307, 8.939, 4.591], [4.859, 10.652, 7.682], [5.494, 0.843, 3.967], [7.738, 1.555, 8.186], [1.983, 2.27, 6.824], [1.455, 4.863, 9.27]]}}, "structure_relaxed_by_dft": {"cubic_cell_side_angstrom": 10.741, "positions_angstrom": {"O": [[8.273, 10.391, 8.102], [5.211, 9.837, 3.12], [6.303, 2.704, 7.494], [1.014, 0.566, 7.089], [2.68, 6.755, 5.04], [9.235, 7.021, 4.643], [10.278, 7.966, 0.163], [4.098, 7.362, 9.339], [0.134, 9.24, 8.604], [8.297, 5.313, 10.357], [4.379, 8.939, 0.748], [7.967, 7.29, 1.197], [3.956, 7.488, 2.899], [3.822, 1.312, 3.118], [0.866, 4.808, 0.332], [10.214, 6.118, 2.071], [1.68, 1.432, 1.381], [4.173, 4.974, 3.884], [5.44, 2.698, 4.517], [1.203, 1.202, 3.673], [3.495, 1.095, 7.118], [8.832, 2.109, 6.739], [7.153, 1.184, 3.025], [5.806, 8.864, 7.413], [1.013, 6.811, 8.928], [6.02, 0.648, 8.7], [1.845, 3.106, 8.481], [9.648, 8.655, 2.692], [7.401, 7.718, 9.381], [7.676, 4.771, 7.946], [0.268, 6.262, 6.338], [2.177, 8.767, 7.099], [8.683, 7.053, 7.19], [9.035, 2.681, 4.23], [0.419, 2.98, 5.937], [5.529, 0.193, 5.698], [5.195, 4.945, 8.617], [3.204, 3.372, 5.795], [8.392, 2.735, 9.419], [3.203, 5.125, 10.228], [5.555, 4.765, 6.093], [10.295, 4.507, 8.761], [1.998, 5.785, 2.619], [0.502, 3.636, 2.582], [2.011, 8.654, 10.452], [2.64, 9.81, 2.548], [3.817, 9.906, 9.052], [7.854, 9.026, 5.724], [9.156, 0.077, 4.205], [2.608, 5.446, 7.654], [9.089, 4.65, 5.821], [10.72, 9.173, 5.893], [5.803, 6.115, 0.097], [9.737, 1.52, 2.075]], "Si": [[6.178, 4.322, 7.519], [0.635, 8.184, 9.756], [7.34, 6.625, 10.599], [4.069, 9.003, 2.342], [9.404, 6.213, 6.012], [9.571, 3.121, 5.679], [4.575, 5.863, 9.783], [2.42, 0.671, 2.668], [4.574, 3.933, 5.071], [0.828, 9.724, 7.193], [3.213, 6.231, 3.576], [8.728, 1.361, 3.351], [9.54, 7.51, 1.56], [3.592, 8.705, 10.097], [0.712, 5.101, 1.918], [8.732, 4.37, 9.125], [0.508, 2.034, 2.388]], "Ta": [[7.629, 8.634, 7.666], [1.929, 6.87, 6.743], [9.343, 8.972, 4.609], [4.82, 10.585, 7.595], [5.506, 0.851, 3.954], [7.708, 1.56, 8.129], [1.989, 2.278, 6.831], [1.485, 4.87, 9.289]]}}, "run_times": ["a learned potential's quench at 7 K/ps in LAMMPS, 4 melts to a run, 4 runs (398 atoms): 3,647 to 3,744 s each on 4 vCPUs (AMD EPYC).", "a learned potential's quench of 6 small cells in LAMMPS (79 atoms): 218 s on 4 vCPUs (AMD EPYC).", "r²SCAN relaxation, 6 runs (79 atoms): 24 to 43 s each on 16 vCPUs (AMD EPYC, Intel Xeon).", "r²SCAN single point, 6 runs (79 atoms): 5 to 11 s each on 16 vCPUs (AMD EPYC).", "HSE06 single point, 6 runs (79 atoms): 13 to 41 s each on 16 vCPUs (AMD EPYC, Intel Xeon)."]}